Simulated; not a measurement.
{"film": "amorphous InGaZnO₄ of low density (5.53 g/cm³)", "defect": "an added N₂ molecule", "series": "N₂ molecules in amorphous InGaZnO₄ of low density (5.53 g/cm³), from site to site", "method": "Plane-wave PAW DFT in our DFT code, at the one k-point (¼, ¼, ¼) and at the film's own fixed lattice. r²SCAN found the structures, with the middle of a smooth cutoff at 330 eV in the searches and then at 540 eV. HSE06, DD-PBE0 and HISS are single points at those structures, at 510 eV. DD-PBE0 has 1/ε∞ = 0.292 of exact exchange, by the film's calculated ε∞, and HISS is a double range-separated hybrid. An even number of electrons was relaxed without spin, and then tested for a lower magnetic state in r²SCAN, but not in the hybrids. \"HSE06, relaxed\" is no single point, but has each structure converged again in HSE06. At each charge DFT relaxed starting structures about the site. Where a first round of those gave a form of the wanted sort, with an even number of electrons, a learned potential proposed more. The lowest form of that sort was taken, which needn't be the lowest in the cell. Where hops were searched, it then settled, step by step, into any lower minimum that it reaches with its charge kept, either over less than 0.2 eV or, if that minimum is no hop away, by a way no higher than its lowest hop. The film wasn't annealed about it. Only whole, neutral N₂ was searched. The first starts lay within about 3.5 Å of the chosen O, and were followed wherever they relaxed to. No dispersion correction was added, which would lower a molecule's energy in the film. Its turning and rattling are treated as harmonic vibrations, which is crude in a wide void. A hop moves the defect by over 1.5 Å, or changes which anions are bonded to each other. It keeps its charge all the way, and in r²SCAN has a barrier back of at least 0.15 eV. Ways on which the charge leaves for a band weren't aimed at, and don't count. A hop may only cross the void that it's in, and leaving that can take several times as much, so the lowest doesn't show how mobile it is. It starts beside its cell's widest void, so the barriers to leaving that are probably higher than those between narrower places. A hop's barrier is r²SCAN's highest saddle over the start, with no zero-point energy or correction for images. Where it has several, those within 0.1 eV of that one were tested too, and some lower ones, as where its prefactor is large. Its rate adds the waiting time over any of them that lengthens the wait by a quarter or more in some method. An untested one may still be the slowest. A rate is along that one way, and counts no time in any minimum but the start. A hop's end may fall further. A single hop may be undone, so these aren't the activation energies of diffusion. Climbing-image nudged elastic bands (NEBs) ran towards the likeliest neighbouring minima. A saddle was sought at each hump, and any that converged was relaxed down both sides, until saddles, or NEBs with no hump, joined the two ends, or a few rounds had run. The lowest hops found are given, with each sort of end in turn. Rates are from harmonic transition-state theory with quantum modes and no thermal expansion, times Skodje and Truhlar's tunnelling factor for a parabolic barrier. A prefactor is one saddle's rate divided by exp(−barrier/kT), so it includes the zero-point energy, which the barrier leaves out. Every method's rate has r²SCAN's prefactor, in which any other mode within 15 cm⁻¹ of zero counts as 15. The modes are the whole cell's, at the lower cutoff. Structures and charges are r²SCAN's. A way that was still unjoined after a few rounds of NEBs was dropped, unless those put it under every joined hop, in which case more were run. In, Ga and Zn count as bonded to O, F or N within 2.65, 2.35 and 2.5 Å, and to Cl within 0.35 more. Two anions are bonded within 2.1 Å, or 2.3 with Cl. A metal's count of O leaves out an added O₂. Its bond to O is broken or made if it passes that length by 0.15 Å on both sides.", "film's_making": "The film is modelled by 8 cubic, periodic and stoichiometric cells of 168 atoms, with no surface and no hydrogen of their own. A learned potential cooled each from a melt, at 10 K/ps from 1,900 to 700 K, in a swollen box that it then released, which left it less dense, with wider voids. r²SCAN relaxed the cells to zero pressure, though a cube keeps a shear stress of about 1 GPa, and aged them: it put a vacancy (neutral, and +2) or a proton at each O, or a hydride beside each metal atom, relaxed, undid that and relaxed again, and kept any form that was over 0.04 eV lower with no O–O or metal–metal bond. A wider search can still find lower ones. A sputtered or ALD film isn't made so, and its structure may differ.", "known_errors": "At 14 sites of seven such defects in two compositions, r²SCAN's search was repeated with about twice the starts and paths. Two, of F and Cl in an O's place, found lower starts and hadn't ended. Of the others' 14 lowest barriers, eight stayed within 0.05 eV, and six fell, by 3 to 23%, so a lower hop is often missed. Converged again in cells four times as large, in r²SCAN at the lower cutoff, 13 barriers moved by 0.06 eV (root mean square; 4% of their mean), and one of them by about 20%. Another, which moves 26 atoms, didn't converge there. At the same structures, 94 r²SCAN barriers, none of them O₂'s, differed in VASP by 0.05 eV (root mean square; 4% of their mean), and the oxide ion's by 9%. Against the RPA at the same structures, 131 barriers of F, Cl, N₂ and the oxide ion differed by 8% in r²SCAN, 4% in HSE06, 5% in DD-PBE0 and 14% in HISS (root mean squares, over their mean of 1.3 eV). These defects' prefactors weren't tested, and nor was the harmonic approximation.", "lab_check": "We know of no measured barrier or rate that is surely this defect's, so these values are unchecked.", "cell": {"atoms": "In24 Ga24 Zn24 O96", "side_Å": 13.16, "film's_density_g/cm³": 5.53}, "site": "cell 4, site 140, an O that was chosen beside its cell's widest void", "charges": [{"charge": "0", "start": {"it_is": "an N₂ molecule", "bonds": ["N–N at 1.092 Å"], "its_anions": [{"atom": "N", "its_metals_(and_how_many_O_each_has)": "none", "Bader_charge_e": -0.08}, {"atom": "N", "its_metals_(and_how_many_O_each_has)": "none", "Bader_charge_e": 0.02}]}, "search": "12 relaxations at neighbouring places, 15 NEBs and 1 saddles, some of which may be the same", "hops": "None with a converged saddle, and its charge and spin kept all the way, was found within about 4 eV, which doesn't show that there is none."}], "note_on_the_runs": "A run of rough relaxations has up to four, with the time of all and the steps of the longest.", "run_times": ["rough r²SCAN relaxations of a search, in our DFT code, 3 runs (170 atoms): 1,007 to 1,482 s each on 4 vCPUs (AMD EPYC, Intel Xeon).", "rough r²SCAN bands, with their saddles and descents, in our DFT code, 15 runs (170 atoms): 403 to 3,946 s each on 4 vCPUs (AMD EPYC, AMD EPYC 9755, Intel Xeon)."]}